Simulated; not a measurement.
{"property": "how strain changes a point defect's energies", "host": "diamond", "formula": "C", "defect": "S on a site of C paired with an interstitial C", "symbol": "S_C–C_i", "method": "Plane-wave PAW DFT, in a supercell of 256 sites with one k-point away from Γ, Gaussian smearing of 0.01 eV and no symmetry, at 0 K and without vibrations, dispersion or spin–orbit coupling. Each charge starts from its own lowest site, structure and spin, which a search of many sites, rebonded shapes and random moves had found in r²SCAN and HSE06, without strain and with an older build. At the charges +1 and +2 the start is instead a lower state that another HSE06 run had found. Other low shapes or spins were tried again here, and any that came lower was taken. HSE06 relaxed the atoms to 0.005 eV/Å without strain, and to 0.01 at each strain of the series. DD-r²SCAN and r²SCAN each moved the atoms again, without strain. Each method has its own lattice and elastic constants, and its cutoff's middle is 390 eV in HSE06, 450 eV in DD-r²SCAN and 450 eV in r²SCAN. DD-r²SCAN is a dielectric-dependent global hybrid on r²SCAN, whose 17.3% of exact exchange is the inverse of r²SCAN's optical permittivity. G₀W₀ gives only the slope of the host's gap, on r²SCAN's orbitals and lattice and among 6×6×6 k-points. Each relaxed cell was searched for lower electronic states, with an open shell's net spin held. A strained one starts from the unstrained structure and magnetic order, so another form may come lower under strain. Dipoles come from the stress less the perfect supercell's, averaged over the defect's own symmetry. Charged formation energies have Kumagai and Oba's correction, with r²SCAN's static permittivity and its slope in the strain. Their dipoles take the band edge's own slope, in place of the program's estimated offset.", "known_error": "Against measurements, and as a share of their mean size, HSE06 missed the volumes of 12 dopants in Si, Ge, GaAs and diamond by 20% on average, the pressure shifts of 16 levels in Si, Ge, GaAs and InP by 19%, and the traceless dipoles of 6 defects in Si and diamond by 26%, with every clear sign right. Most of those levels' shifts are largely the band's own. No other host was checked, and so no oxide or nitride.", "definitions": "Strain and stress are positive in tension. The conventional cell's a lies along x and its b in the plane of x and y, and tensors are listed as xx, yy, zz, yz, xz and xy. The elastic dipole is minus the formation energy's slope in the strain, with the atoms' chemical potentials fixed. The relaxation volume is that energy's slope in the pressure, where 1 Å³ is 6.24 meV/GPa. It's the crystal's change of volume at a fixed number of sites. An atom's listed neighbours are only its nearest, and may leave out bonds that are over about a tenth longer. A charged defect's values depend on where its electrons go, and have the Fermi level tied to the valence band's top unless they name the conduction band. Where a strain splits either edge, dipoles and slopes take its mean, while the series takes the highest valence state and the lowest conduction one. Under biaxial strain the crystal is a film on the named plane with a free face, and under uniaxial stress a bar along the named direction with free sides, both by linear elasticity. Slopes are for the printed orientation under each equivalent plane or direction. The series takes at each sign the one that lowers the energy most, as if the defect could turn. Each charge is oriented and turned by itself, so the difference of two charges' printed slopes needn't be a level's.", "notes": ["By the search and further runs it can also take the charge -1 and 0, at which it wasn't strained."], "host_crystal": {"space_group": "Fd-3m", "a_b_c_Å": {"HSE06": [3.545, 3.545, 3.545], "DD-r²SCAN": [3.546, 3.546, 3.546], "r²SCAN": [3.56, 3.56, 3.56]}, "volume_per_atom_Å3": {"HSE06": 5.57, "DD-r²SCAN": 5.57, "r²SCAN": 5.64}, "bulk_modulus_GPa": {"HSE06": 471, "DD-r²SCAN": 471, "r²SCAN": 451}, "elastic_constants_in_HSE06_GPa": {"C11": 1138, "C12": 137, "C44": 609}, "band_gap_eV": {"HSE06": 5.33, "DD-r²SCAN": 5.62, "r²SCAN": 4.36}, "gap_under_pressure_meV_per_GPa": {"HSE06": 5.3, "DD-r²SCAN": 5.4, "r²SCAN": 5.1, "G₀W₀": 6.2}, "dipole_to_add_per_unit_charge_for_the_conduction_band_in_HSE06_eV": [2.5, 2.5, 2.5, 0.0, 0.0, 0.0]}, "states": [{"charge": 2, "net_spin_μB": 0, "structure_in_HSE06": {"point_group_within_0.04_Å": "m", "in_words": "One S has 5 C at 1.71 to 1.91 Å, and lies 0.30 Å from a site of C, which in the perfect crystal has 4 neighbours at a mean 1.53 Å. One C has 3 C at 1.32 to 1.40 Å, and lies 0.65 Å from a site of C, which in the perfect crystal has 4 neighbours at a mean 1.53 Å. One C lies between the sites, with 3 C at 1.32 to 1.46 Å and 1 S at 1.91 Å. The host's other largest moves are C by 0.46 Å.", "nearest_atoms_Å": ["C 0.63 -0.65 -0.63", "C 0.33 0.59 -0.33", "S -0.96 0.06 0.96", "C 1.56 -1.05 -1.56", "C -0.23 -1.34 0.23", "C 1.53 1.08 0.36", "C -0.36 1.07 -1.53", "C -2.15 1.00 0.17", "C -0.17 1.00 2.15", "C -2.07 -0.93 2.07"]}, "Bader_charges_and_volumes_in_HSE06": "S +0.71 e and 8.4 Å³; C -0.16 e and 5.4 Å³; C -0.10 e and 5.1 Å³", "elastic_dipole_eV": {"HSE06": [33.9, 78.0, 33.9, 4.6, 8.0, -4.6], "DD-r²SCAN": [33.9, 79.8, 33.9, 4.7, 8.2, -4.7], "r²SCAN": [33.5, 78.7, 33.5, 4.6, 7.9, -4.6]}, "relaxation_volume_Å3": {"HSE06": 16.5, "DD-r²SCAN": 16.7, "r²SCAN": 17.3}, "relaxation_volume_with_the_Fermi_level_at_the_conduction_band_Å3": {"HSE06": 18.2, "DD-r²SCAN": 18.5, "r²SCAN": 18.9}, "slopes_of_the_formation_energy": {"meV_per_%_of_biaxial_strain": {"(0 0 1), (1 0 0)": {"HSE06": -1037, "DD-r²SCAN": -1062, "r²SCAN": -1050}, "(0 1 0)": {"HSE06": -490, "DD-r²SCAN": -502, "r²SCAN": -501}}, "meV_per_%_of_strain_under_uniaxial_stress": {"[1 1 0], [0 1 -1]": {"HSE06": -467, "DD-r²SCAN": -478, "r²SCAN": -472}, "[1 -1 0], [0 1 1]": {"HSE06": -560, "DD-r²SCAN": -573, "r²SCAN": -565}, "[1 0 -1]": {"HSE06": -161, "DD-r²SCAN": -166, "r²SCAN": -167}, "[1 0 1]": {"HSE06": -323, "DD-r²SCAN": -332, "r²SCAN": -327}}}}, {"charge": 1, "net_spin_μB": 1, "structure_in_HSE06": {"point_group_within_0.04_Å": "m", "in_words": "One S has 5 C at 1.72 to 1.90 Å, and lies 0.34 Å from a site of C, which in the perfect crystal has 4 neighbours at a mean 1.53 Å. One C lies between the sites, with 3 C at 1.33 to 1.45 Å and 1 S at 1.90 Å. One C has 3 C at 1.33 to 1.39 Å, and lies 0.68 Å from a site of C, which in the perfect crystal has 4 neighbours at a mean 1.53 Å. The host's other largest moves are C by 0.46 Å. The largest moments, in μB, are 0.47 on C.", "nearest_atoms_Å": ["S -0.95 -0.07 -0.95", "C 0.34 -0.60 0.34", "C 0.62 0.67 0.62", "C 1.55 1.08 1.55", "C -0.25 1.34 -0.25", "C 1.50 -1.10 -0.37", "C -0.37 -1.10 1.50", "C -0.18 -1.01 -2.16", "C -2.16 -1.01 -0.18", "C -2.08 0.92 -2.08"]}, "Bader_charges_and_volumes_in_HSE06": "S +0.70 e and 8.4 Å³; C -0.14 e and 5.1 Å³; C -0.10 e and 5.4 Å³", "elastic_dipole_eV": {"HSE06": [31.8, 82.4, 31.8, 6.1, -5.6, 6.1], "DD-r²SCAN": [31.8, 84.2, 31.8, 6.2, -5.8, 6.2], "r²SCAN": [31.5, 82.7, 31.5, 6.0, -5.5, 6.0]}, "relaxation_volume_Å3": {"HSE06": 16.6, "DD-r²SCAN": 16.8, "r²SCAN": 17.2}, "relaxation_volume_with_the_Fermi_level_at_the_conduction_band_Å3": {"HSE06": 17.4, "DD-r²SCAN": 17.6, "r²SCAN": 18.1}, "slopes_of_the_formation_energy": {"meV_per_%_of_biaxial_strain": {"(0 0 1), (1 0 0)": {"HSE06": -1065, "DD-r²SCAN": -1089, "r²SCAN": -1074}, "(0 1 0)": {"HSE06": -437, "DD-r²SCAN": -451, "r²SCAN": -451}}, "meV_per_%_of_strain_under_uniaxial_stress": {"[1 1 0], [0 1 1]": {"HSE06": -589, "DD-r²SCAN": -602, "r²SCAN": -591}, "[1 -1 0], [0 1 -1]": {"HSE06": -465, "DD-r²SCAN": -476, "r²SCAN": -469}, "[1 0 -1]": {"HSE06": -274, "DD-r²SCAN": -281, "r²SCAN": -278}, "[1 0 1]": {"HSE06": -160, "DD-r²SCAN": -165, "r²SCAN": -167}}}}], "levels": [{"transition": "(+2/+1)", "notes": ["In r²SCAN it lies outside the gap."], "above_the_valence_band_eV": {"HSE06": 0.15, "DD-r²SCAN": 0.15, "r²SCAN": -0.34}, "growth_of_its_distance_from_the_valence_band_meV_per_GPa": {"HSE06": 0, "DD-r²SCAN": 0, "r²SCAN": 0}, "growth_of_its_distance_from_the_conduction_band_meV_per_GPa": {"HSE06": 5, "DD-r²SCAN": 5, "r²SCAN": 5}}], "agreement_of_the_methods": "Each of the defect's volumes and slopes has 3 methods. Of the 17 that aren't close to zero, they agree on every sign, and their range is a median 3% of the largest size.", "series_in_HSE06": {"hydrostatic_pressure": {"volume_change_%": [-1.5, 0.0, 1.5], "pressure_GPa": [7.27, 0.0, -6.85], "band_gap_eV": [5.365, 5.327, 5.29], "charge_+2": {"change_in_formation_energy_meV": [738, 0, -718], "the_same_at_the_conduction_band_meV": [814, 0, -792], "mean_distance_from_S_to_its_5_nearest_C_Å": [1.774, 1.784, 1.794], "mean_distance_from_C_to_its_3_nearest_C_Å": [1.384, 1.389, 1.393]}, "charge_+1": {"change_in_formation_energy_meV": [739, 0, -720], "the_same_at_the_conduction_band_meV": [777, 0, -757], "mean_distance_from_S_to_its_5_nearest_C_Å": [1.776, 1.785, 1.795], "mean_distance_from_C_to_its_3_nearest_C_Å": [1.384, 1.389, 1.393]}, "(+2/+1)_above_the_valence_band_eV": [0.147, 0.146, 0.145]}, "biaxial_strain_on_(0 0 1)_unless_another_is_named": {"strain_%": [-2.0, -1.0, 0.0, 1.0, 2.0], "stress_GPa": [-26.75, -12.89, 0.0, 11.97, 23.08], "volume_change_per_unit_strain": 1.76, "band_gap_eV": [5.068, 5.2, 5.327, 4.951, 4.59], "rise_of_the_valence_top_beyond_its_mean_slope_meV": [146, 69, 0, 130, 254], "what_spin–orbit_coupling_would_add_to_that_rise_meV": [0, 0, 0, -5, -5], "charge_+2": {"plane": ["(0 1 0)", "(0 1 0)", null, "(0 0 1)", "(0 0 1)"], "change_in_formation_energy_meV": [1286, 631, 0, -771, -1538], "the_same_at_the_conduction_band_meV": [768, 377, 0, -1523, -3012], "mean_distance_from_S_to_its_5_nearest_C_Å": [1.761, 1.772, 1.784, 1.796, 1.808], "mean_distance_from_C_to_its_3_nearest_C_Å": [1.375, 1.382, 1.389, 1.394, 1.399]}, "charge_+1": {"plane": ["(0 1 0)", "(0 1 0)", null, "(0 0 1)", "(0 0 1)"], "change_in_formation_energy_meV": [1042, 512, 0, -922, -1825], "the_same_at_the_conduction_band_meV": [783, 385, 0, -1298, -2562], "mean_distance_from_S_to_its_5_nearest_C_Å": [1.762, 1.773, 1.785, 1.797, 1.809], "mean_distance_from_C_to_its_3_nearest_C_Å": [1.376, 1.382, 1.389, 1.394, 1.399]}, "(+2/+1)_above_the_valence_band_eV": [-0.098, 0.026, 0.146, -0.005, -0.14], "notes": ["At -2%, +1% and +2%, (+2/+1) lies in the valence band, so the charge +2 isn't stable in the gap there, though the supercell holds it."]}, "uniaxial_stress_along_[1 1 0]_unless_another_is_named": {"strain_%": [-1.0, 0.0, 1.0], "stress_GPa": [-12.67, 0.0, 11.93], "volume_change_per_unit_strain": 0.87, "band_gap_eV": [5.246, 5.327, 5.129], "rise_of_the_valence_top_beyond_its_mean_slope_meV": [52, 0, 63], "what_spin–orbit_coupling_would_add_to_that_rise_meV": [-4, 0, -4], "charge_+2": {"direction": ["[1 0 -1]", null, "[1 -1 0]"], "change_in_formation_energy_meV": [267, 0, -450], "the_same_at_the_conduction_band_meV": [105, 0, -847], "mean_distance_from_S_to_its_5_nearest_C_Å": [1.777, 1.784, 1.789], "mean_distance_from_C_to_its_3_nearest_C_Å": [1.385, 1.389, 1.392]}, "charge_+1": {"direction": ["[1 0 1]", null, "[1 1 0]"], "change_in_formation_energy_meV": [213, 0, -525], "the_same_at_the_conduction_band_meV": [132, 0, -723], "mean_distance_from_S_to_its_5_nearest_C_Å": [1.778, 1.785, 1.79], "mean_distance_from_C_to_its_3_nearest_C_Å": [1.385, 1.389, 1.392]}, "(+2/+1)_above_the_valence_band_eV": [0.093, 0.146, 0.072]}}, "run_times": ["HSE06 relaxation and search for lower states of the perfect supercell, in the DFT code (256 atoms): 571 s on 8 vCPUs (AMD EPYC).", "HSE06 relaxation and search for lower states, in the DFT code, 2 runs (257 atoms): 23 s each on one H100.", "HSE06 relaxations and searches for lower states under strain of the perfect supercell, in the DFT code, 3 runs (256 atoms): 35 to 52 s each on one H200.", "HSE06 relaxations and searches for lower states under strain of the perfect supercell, in the DFT code, 4 runs (256 atoms): 32 to 60 s each on one H100.", "HSE06 relaxations and searches for lower states under strain, in the DFT code, 2 runs (257 atoms): 130 to 143 s each on one H100.", "r²SCAN relaxation and search for lower states of the perfect supercell, in the DFT code (256 atoms): 114 s on 8 vCPUs (AMD EPYC).", "r²SCAN relaxation, in the DFT code, 2 runs (257 atoms): 103 to 107 s each on 8 vCPUs (AMD EPYC 9755).", "DD-r²SCAN relaxation and search for lower states of the perfect supercell, in the DFT code (256 atoms): 37 s on one H200.", "DD-r²SCAN relaxation and search for lower states, in the DFT code, 2 runs (257 atoms): 29 to 31 s each on one H100.", "r²SCAN relaxation and search for lower states, in the DFT code, 2 runs (257 atoms): 192 to 251 s each on 8 vCPUs (AMD EPYC 9755)."]}